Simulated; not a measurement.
{"formula": "RaAgF6", "space_group": "R-3m", "property": "Bader charges", "method": {"name": "r²SCAN, with Bader's analysis of the density", "program": "our DFT code", "known_error": "In our tests on over 100 crystals, our DFT code's and VASP's mean charges of an element differed by 0.01 e in the median, and by about 0.3 e at most, in perchlorates, where our DFT code's match a calculation with all the electrons."}, "notes": ["A Bader charge is not an oxidation state: in a salt it's usually smaller, and in an alloy it also counts how the atoms share the space.", "Our own script averages the atoms' charges, and gives any maximum of the density on a bond between two like atoms of a non-metal or metalloid to those atoms.", "Electrons between the atoms, as in an electride, count as an atom's unless the density has a maximum there.", "The values leave out spin–orbit coupling.", "The remaining notes are on the crystal's structure and ground state.", "Nearly all the compounds of Ra from which the hull is built are copies of like elements' compounds, so a missing competing phase is likelier than usual.", "Without a U, r²SCAN can turn an insulating oxide or halide with moments into a metal.", "r²SCAN can give a metal moments that are too large, or that the real one lacks, and can choose the wrong order."], "caution": "The crystal's structure or ground state is in some doubt; see the notes after the results.", "values": {"mean_charges_e": {"Ag": 1.78, "Ra": 1.82, "F": -0.6}, "mean_basin_volumes_Å3": {"Ag": 11.1, "Ra": 26.1, "F": 14.6}}, "structure": {"cell": {"a": 7.661, "c": 7.371}, "sites": [["Ag", "3a", 0, 0, 0], ["Ra", "3b", 0, 0, 0.5], ["F", "18h", 0.1169, 0.8831, 0.167]], "relaxed_in": "r²SCAN", "starting_structure": "a guess, made by putting other elements into another crystal's structure, with its cell estimated from like compounds, by learned potentials and a fit to DFT's volumes"}, "ground_state": {"method": "r²SCAN", "program": "our DFT code", "energy_above_hull_meV_per_atom": 0, "magnetic_order": "ferromagnetic", "kind_of_order_is_decided_in_this_method": false}, "notes_on_the_results": {"notes": ["The remaining notes are on the crystal's structure and ground state.", "The magnetic order is undecided, since the lowest states are too close to rank with confidence.", "The Ag ions lie on a symmetry axis and, by a rough count from the net moment, may have their d level partly filled. Uniform strains that split it led to no clearly lower state, but no run started from a Jahn–Teller distortion that alternates from ion to ion. So r²SCAN could have missed a gap that needs such a distortion, or an order of the orbitals or charges."]}, "run_times": {"this_property": ["Our DFT code, r²SCAN single point with Bader charges (8 atoms, 800 k-points, spin-polarised): 32 s on 16 vCPUs (Intel Xeon)."]}}